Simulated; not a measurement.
{"formula": "La3Al3Sn2", "space_group": "Cmcm", "property": "orbital make-up of the electronic states", "method": {"name": "r²SCAN, with Löwdin's projections of the states", "program": "our DFT code", "known_error": "In our tests on 61 crystals, our DFT code and VASP agreed within 0.05 eV on a centre and 1 point on a share nine times in ten, but another choice of orbitals often changes a share by 10 to 60% of itself, and typically moves a centre by 0.1 eV, or by 0.3 for an early metal's d and 0.7 for a metal's p."}, "notes": ["Our DFT code projects the states on free atoms' orbitals, made orthogonal by Löwdin's method, and our own script averages over energy, so counts and shares are approximate.", "A shell's centre is the mean energy of the middle 80% of its filled states, over all its element's atoms, and its marks are the means around their 10% and 90% points. Its count includes its share of the bonds, so a formally empty shell has one too.", "Energies are from the Fermi level, and states are counted down to −12 eV, or −17 for La 5d, Al 3p, Sn 5s and Sn 5p. A shell may have gaps between its marks, so its centre is a mean and needn't be a level. Weight in a distant band can pull a mark far out, and the centre too.", "Densities of states are of both spins, and are converged to about 5%, except beside narrow peaks and in dips. Those at the Fermi level are averaged over about 0.1 eV, so beside a steep edge they take in its tail.", "The rest of the states lies in shells that aren't named, such as most elements' outer s, or in no orbital, as between the atoms. Most metals' empty p shells aren't projected on, so their neighbours' counts and shares take in part of that weight.", "The d shell of La is wide enough to take in part of the neighbours' states, so its weight in the filled states and at the Fermi level can be too high.", "The f shell of La is empty in the free atom, so its count is mixed in from other states, and its weight in the filled states and at the Fermi level depends much on the projection.", "These states are calculated without spin–orbit coupling, which would split Sn 5p."], "values": {"filled_shells": {"La 5d": {"electrons_per_atom": 2.2, "centre_eV": -1.74, "lower_mark_eV": -5.8, "upper_mark_eV": -0.3}, "La 4f": {"electrons_per_atom": 0.1, "centre_eV": -1.56, "lower_mark_eV": -4.5, "upper_mark_eV": -0.2}, "Al 3p": {"electrons_per_atom": 2.1, "centre_eV": -2.37, "lower_mark_eV": -6.7, "upper_mark_eV": -0.7}, "Sn 5s": {"electrons_per_atom": 1.2, "centre_eV": -7.99, "lower_mark_eV": -8.9, "upper_mark_eV": -4.4}, "Sn 5p": {"electrons_per_atom": 2.8, "centre_eV": -2.64, "lower_mark_eV": -5.5, "upper_mark_eV": -1.2}}, "states_at_the_fermi_level_per_eV_per_atom": 0.54, "mean_states_per_eV_per_atom_in_ranges_from_the_fermi_level": {"−1.5 to 0 eV": 0.61, "−0.3 to 0 eV": 0.45, "0 to 0.3 eV": 0.57, "0 to 1.5 eV": 0.71}, "shares_at_the_fermi_level_percent": {"La 5d": 61, "Al 3p": 19, "Sn 5p": 7, "La 4f": 5, "Sn 5s": 1, "the rest": 6}, "states_at_the_fermi_level_per_eV_per_atom_of_its_element": {"La 5d": 0.87, "La 4f": 0.074, "Al 3p": 0.28, "Sn 5s": 0.028, "Sn 5p": 0.15}}, "structure": {"cell": {"a": 4.472, "b": 12.022, "c": 16.745}, "sites": [["La", "4c", 0, 0.0704, 0.25], ["La", "8f", 0, 0.3622, 0.0931], ["Al", "4c", 0, 0.8028, 0.25], ["Al", "8f", 0, 0.0611, 0.0597], ["Sn", "8f", 0, 0.3429, 0.616]], "relaxed_in": "r²SCAN", "starting_structure": "a guess, made by putting other elements into a known structure and scaling its cell"}, "ground_state": {"method": "r²SCAN", "program": "our DFT code", "energy_above_hull_meV_per_atom": 78, "magnetic_order": "none"}, "notes_on_the_results": {"notes": ["Within 1.5 eV of the Fermi level the density of states, per eV and atom and averaged over about 0.1 eV, is highest (1.33) at the upper end of that range. Within 1.5 eV of the Fermi level it is lowest (0.34) at +0.50 eV."]}, "run_times": {"this_property": ["Our DFT code, r²SCAN single point with density of states (16 atoms, 243 k-points, 1,024-point k-mesh for the density of states): 72 s on 16 vCPUs (AMD EPYC)."]}}